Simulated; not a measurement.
{"material": "P6₃/mmc Ta₃AlC₂(0001) on P2₁/c La₂SiO₅(010)", "family": "metals on semiconductors and insulators", "design": {"substrate": "La2SiO5", "film": "Ta3AlC2", "fit": 1}, "method": "One abrupt interface between two stoichiometric slabs in vacuum, at 0 K, with the film strained to the substrate. Indices are on the axes of each space group's standard setting. Each crystal was relaxed beforehand in r²SCAN+rVV10 in VASP. The learned potential PET-MAD ranked its faces and endings, and with D3 chose the arrangement, and but for magnetic metals and some other magnets set the film's thinning and inner displacements and each slab's far face, which DFT holds as they are. r²SCAN+rVV10 in our DFT code (PAW, 480 eV, dipole correction) relaxed up to 6 Å on each side of the interface, and the same atoms of each slab alone, for up to three pairs of endings. The values are those of the pair with the highest work of separation less the cost of its two cuts, which is the potential's less what the bare slabs gain in DFT. Band edges are those of the unstrained bulk crystals in HSE06, plus any spin–orbit shift from r²SCAN in VASP, lined up by the atoms' potentials in each slab's middle, and followed to the interface along any field there.", "check_against_measurements": {"summary": "The barriers were compared with published measurements on 249 pairs, whatever face was measured and with a pair's two barriers related by its measured gap, and were 0.45 eV off for electrons and 0.53 for holes (root mean square), with the largest misses on wide gaps. Their differences between two substrates under one metal beat predicting none, though for electrons only narrowly without the gaps of over 5 eV, but those between two metals on one substrate didn't: they were 0.44 eV off against 0.38, though 70% of those measured at 0.2 eV or more had the right sign. The works were compared with those of 62 pairs, mostly from liquid drops on ceramics or glass and then raised by 28% (the median by which the solid metals' calculated surface energies exceed their liquids' measured surface tensions), and were 0.76 J/m² too high on average, most of all on nitrides, SiC and diamond, and their differences were worse than predicting none (1.04 against 0.54 J/m²). The dipole is unchecked. Where two metals' barriers were calculated to differ by 0.65 eV or more, the measured difference was typically a third of that, so a ranking of metals is the calculation's, and may not hold in real contacts. The 25 electron barriers that were calculated at 0.6 eV or less, with 1.5 eV or more for holes, were 0.5 eV too low on average. About a fifth of the library was added after this comparison: most of its magnets, ordered alloys and semimetals, every crystal of over 24 atoms, and those with Pr, Nd or a noble gas. Eleven electron barriers with those metals, seven of them Cr's, were then 0.77 eV off, or 0.43 without Cr on BN, which was 2.2 eV too low. Three more were stopped unfinished.", "properties": {"electron barrier": {"bar": "missed, with an error in a change of substrate of 0.63 eV, against a bar of 0.40 and 1.31 for predicting no change", "least_change_taken_as_resolved": "0.65 eV"}, "hole barrier": {"bar": "missed, with an error in a change of substrate of 0.80 eV, against a bar of 0.40 and 1.71 for predicting no change", "least_change_taken_as_resolved": "0.8 eV"}}, "failed": {"a barrier's change between two metals on one substrate": "an error of 0.44 eV, against a bar of 0.40 and 0.38 for predicting no change", "work of separation": "an error in a change of 1.04 J/m², against a bar of 0.45 and 0.54 for predicting no change"}}, "known_limit": "Against measurements of liquid metals on crystals with a gap, this method's works of separation did worse than predicting no change. They are those of ideal, clean faces, and can be many times the measured ones, above all on diamond, SiC and nitrides.", "warnings": ["Only those faces of La₂SiO₅ that have small cells were tried, so it may have one of lower energy.", "Nothing tests how far the two crystals would react in time, or whether this interface could be grown. Other faces, endings or oxygen contents can give very different values."], "substrate": {"formula": "La2SiO5", "space_group": "P2_1/c", "lattice_lengths_A": [9.279, 7.502, 7.012], "face": "(010)", "cells_in_the_ending": 1, "outer_planes_before_relaxing": "O, La₂O₂ at 0.8 Å, SiO at 1.3 Å, O at 1.6 Å", "on_the_relaxed_bare_face": "each element's outermost atom lies at a depth of 0.0 Å for O, 0.9 Å for La and 1.2 Å for Si", "hse06_gap_eV": 6.24, "r2scan_rvv10_gap_without_spin_orbit_coupling_eV": 5.07, "spin_orbit_coupling_included": true, "bare_ionisation_energy_eV": 6.88, "bare_electron_affinity_eV": 0.63}, "film": {"formula": "Ta3AlC2", "space_group": "P6_3/mmc", "lattice_lengths_A": [3.081, 3.081, 19.154], "face": "(0001)", "cells_in_the_ending": 1, "outer_planes_before_relaxing": "Ta, C at 1.3 Å, Ta at 2.6 Å", "on_the_relaxed_bare_face": "each element's outermost atom lies at a depth of 0.0 Å for Ta, 1.2 Å for C and 7.3 Å for Al", "note": "The lattice lengths are the unstrained crystal's, and the bare levels the strained film's.", "bare_work_function_eV": 5.09}, "fit": "15 cells of Ta₃AlC₂(0001) on 2 of La₂SiO₅(010), with [11-20] along [100], in 123.3 Å² and 340 atoms; the film is strained by +0.7% and −0.7% in the plane and +0.2% along its normal", "values": {"electron_barrier_eV": 2.11, "hole_barrier_eV": 4.13, "work_of_separation_J_per_m2": 1.3, "shortest_distance_across_A": 2.09, "interface_dipole_eV": 2.35}, "standard_errors": {}, "definitions": {"electron_barrier_eV": "The substrate's conduction edge less the Fermi level.", "hole_barrier_eV": "The Fermi level less the substrate's valence edge.", "work_of_separation_J_per_m2": "The energy to part the interface into two relaxed slabs, with the film still strained.", "shortest_distance_across_A": "The shortest distance between an atom of the substrate and one of the film.", "interface_dipole_eV": "How far joining raises the film's levels against the substrate's, from where a common vacuum level puts them."}, "search": ["the learned potential PET-MAD, with D3's dispersion, relaxed 32 placings of 2 pairs of endings, and has a work of separation of 1.41 J/m² for this one", "La₂SiO₅ ends, before relaxing and in one cell of its face, in O, La₂O₂ at 0.8 Å, SiO at 1.3 Å, O at 1.6 Å", "Ta₃AlC₂ ends, before relaxing and in one cell of its face, in Ta, C at 1.3 Å, Ta at 2.6 Å"], "other_endings": ["in the same DFT with Ta₃AlC₂ ending in Al, Ta at 2.2 Å, which ranks 0.20 J/m² behind: electron barrier 2.11 eV, hole barrier 4.13 eV, dipole +1.46 eV and work of separation 1.11 J/m², with a bare work function of 4.21 eV for Ta₃AlC₂ and Al–O nearest across (its joined cell's furthest atom, of O, moved 0.73 Å)"], "bonding": "shortest distance across 2.09 Å (Ta–O, the film's atom first); contacts within 1.17 times their covalent radii and 0.7 Å of both atoms' shortest: Ta–O 5.7 per nm² at 2.09–2.47 Å, Ta–La 4.9 per nm² at 2.86–3.46 Å", "structure": {"cell_A": [[-2.962, 8.794, 0.0], [-14.023, 0.0, 0.0], [0.0, 0.0, 50.4]], "symbols": "O La O O La Si O O O O Si La O O La O O La O O La Si O O O O Si La O O La O O La O O La Si O O O O Si La O O La O O La O O La Si O O O O Si La O O La O O La O O La Si O O O O Si La O O La O O La O O La Si O O O O Si La O O La O O La O O La Si O O O O Si La O O La O O La O O La Si O O O O Si La O O La O O La O O La Si O O O O Si La O O La O O La O O La Si O O O O Si La O O La O Al Ta C Ta C Ta Al Ta C Ta C Ta Al Ta C Ta C Ta Al Ta C Ta C Ta Al Ta C Ta C Ta Al Ta C Ta C Ta Al Ta C Ta C Ta Al Ta C Ta C Ta Al Ta C Ta C Ta Al Ta C Ta C Ta Al Ta C Ta C Ta Al Ta C Ta C Ta Al Ta C Ta C Ta Al Ta C Ta C Ta Al Ta C Ta C Ta Al Ta C Ta C Ta Al Ta C Ta C Ta Al Ta C Ta C Ta Al Ta C Ta C Ta Al Ta C Ta C Ta Al Ta C Ta C Ta Al Ta C Ta C Ta Al Ta C Ta C Ta Al Ta C Ta C Ta Al Ta C Ta C Ta Al Ta C Ta C Ta Al Ta C Ta C Ta Al Ta C Ta C Ta Al Ta C Ta C Ta Al Ta C Ta C Ta", "substrate_atoms": 160, "positions_from_the_learned_potential_A": [[-7.29, 3.74, 6.59], [-6.09, 5.48, 7.63], [-14.21, 1.08, 7.37], [-5.99, 7.81, 7.38], [-8.11, 8.63, 7.43], [-7.39, 2.65, 7.74], [-8.26, 6.3, 7.82], [-3.75, 5.42, 8.17], [-6.21, 3.13, 8.8], [-1.72, 2.62, 8.74], [-2.46, 6.11, 8.89], [-1.85, 0.14, 9.07], [-4.22, 0.94, 9.19], [-9.67, 7.7, 9.3], [-3.92, 3.39, 9.58], [-2.1, 5.21, 10.19], [-5.68, 5.25, 10.22], [-7.49, 3.4, 10.95], [-6.06, 7.77, 11.08], [-0.67, 1.0, 11.11], [-5.44, 0.08, 11.13], [-5.89, 6.2, 11.5], [-5.29, 2.57, 11.56], [-2.82, 3.19, 11.82], [-7.14, 5.59, 12.36], [-4.66, 6.22, 12.61], [-4.1, 2.63, 12.67], [-4.57, 8.69, 13.02], [-9.31, 7.8, 13.03], [-3.9, 1.05, 13.08], [-2.47, 5.37, 13.24], [-4.34, 3.58, 13.94], [-7.84, 3.58, 13.98], [-5.97, 5.37, 14.68], [-0.39, 1.05, 14.84], [-5.81, 7.8, 14.88], [-8.07, 8.69, 14.9], [-7.6, 2.63, 15.25], [-8.17, 6.22, 15.3], [-3.64, 5.59, 15.55], [-6.34, 3.2, 16.11], [-1.8, 2.58, 16.36], [-2.37, 6.17, 16.42], [-1.9, 0.1, 16.77], [-4.17, 0.99, 16.78], [-9.58, 7.74, 16.83], [-4.0, 3.42, 16.99], [-2.13, 5.21, 17.69], [-5.64, 5.21, 17.73], [-7.51, 3.42, 18.43], [-6.07, 7.74, 18.59], [-0.66, 0.99, 18.64], [-5.41, 0.1, 18.65], [-5.88, 6.17, 19.0], [-5.31, 2.58, 19.05], [-2.83, 3.2, 19.3], [-7.16, 5.62, 19.86], [-4.68, 6.23, 20.12], [-4.1, 2.6, 20.15], [-4.55, 8.72, 20.5], [-9.26, 7.78, 20.65], [-3.92, 1.05, 20.62], [-2.49, 5.38, 20.63], [-4.35, 3.6, 21.38], [-7.86, 3.49, 21.35], [-6.05, 5.35, 22.07], [-14.15, 1.01, 22.25], [-5.84, 7.8, 22.43], [-8.07, 8.62, 22.54], [-7.62, 2.59, 22.69], [-8.24, 6.11, 22.9], [-3.7, 5.57, 22.99], [-6.36, 3.29, 23.44], [-1.96, 2.35, 23.21], [-2.39, 5.91, 23.9], [-1.74, 0.1, 24.16], [-3.93, 1.05, 24.73], [-9.39, 7.72, 24.56], [-4.01, 3.23, 23.95], [-2.04, 4.65, 24.85], [-14.3, 3.74, 6.59], [-13.11, 5.48, 7.63], [-7.19, 1.08, 7.37], [-13.0, 7.81, 7.38], [-15.13, 8.63, 7.43], [-14.4, 2.65, 7.74], [-15.27, 6.3, 7.82], [-10.76, 5.42, 8.17], [-13.22, 3.13, 8.8], [-8.73, 2.62, 8.74], [-9.47, 6.11, 8.89], [-8.86, 0.14, 9.07], [-11.23, 0.94, 9.19], [-2.66, 7.7, 9.3], [-10.93, 3.39, 9.58], [-9.12, 5.21, 10.19], [-12.69, 5.25, 10.22], [-14.5, 3.4, 10.95], [-13.08, 7.77, 11.08], [-7.68, 1.0, 11.11], [-12.45, 0.08, 11.13], [-12.9, 6.2, 11.5], [-12.31, 2.57, 11.56], [-9.83, 3.19, 11.82], [-14.15, 5.59, 12.36], [-11.68, 6.22, 12.61], [-11.11, 2.63, 12.67], [-11.58, 8.69, 13.02], [-16.33, 7.8, 13.03], [-10.91, 1.05, 13.08], [-9.48, 5.37, 13.24], [-11.35, 3.58, 13.94], [-14.85, 3.58, 13.98], [-12.98, 5.37, 14.68], [-7.41, 1.05, 14.84], [-12.82, 7.8, 14.88], [-15.08, 8.69, 14.9], [-14.61, 2.63, 15.25], [-15.18, 6.22, 15.3], [-10.65, 5.59, 15.55], [-13.35, 3.2, 16.11], [-8.82, 2.58, 16.36], [-9.38, 6.17, 16.42], [-8.91, 0.1, 16.77], [-11.18, 0.99, 16.78], [-16.59, 7.74, 16.83], [-11.01, 3.42, 16.99], [-9.14, 5.21, 17.69], [-12.65, 5.21, 17.73], [-14.52, 3.42, 18.43], [-13.09, 7.74, 18.59], [-7.67, 0.99, 18.64], [-12.42, 0.1, 18.65], [-12.89, 6.17, 19.0], [-12.32, 2.58, 19.05], [-9.84, 3.2, 19.3], [-14.17, 5.67, 19.86], [-11.67, 6.23, 20.11], [-11.11, 2.62, 20.16], [-11.56, 8.73, 20.53], [-16.33, 7.75, 20.55], [-10.93, 1.07, 20.64], [-9.49, 5.37, 20.71], [-11.3, 3.62, 21.42], [-14.69, 3.49, 21.17], [-13.03, 5.37, 22.05], [-7.28, 1.0, 22.38], [-12.81, 7.82, 22.42], [-15.08, 8.57, 22.47], [-14.55, 2.6, 22.51], [-15.24, 6.14, 22.78], [-10.76, 5.74, 23.14], [-13.38, 3.32, 23.39], [-8.99, 2.39, 23.56], [-9.45, 6.16, 24.01], [-8.82, 0.0, 24.27], [-11.45, 0.75, 24.6], [-2.65, 7.31, 24.68], [-11.11, 3.18, 24.09], [-9.39, 5.1, 25.26], [-5.19, 2.83, 43.81], [-6.86, 2.24, 41.62], [-5.53, 1.06, 40.37], [-5.19, 2.82, 39.06], [-6.86, 2.23, 37.75], [-5.54, 1.05, 36.48], [-5.19, 2.8, 34.26], [-5.54, 1.05, 32.04], [-6.85, 2.22, 30.78], [-5.16, 2.79, 29.44], [-5.53, 1.03, 28.09], [-6.88, 2.24, 26.99], [-8.19, 3.42, 43.81], [-9.86, 2.83, 41.62], [-8.53, 1.65, 40.37], [-8.19, 3.4, 39.06], [-9.87, 2.81, 37.75], [-8.54, 1.63, 36.48], [-8.2, 3.38, 34.26], [-8.54, 1.63, 32.04], [-9.87, 2.81, 30.8], [-8.18, 3.44, 29.51], [-8.5, 1.65, 28.28], [-9.83, 2.79, 27.1], [-11.19, 4.0, 43.81], [-12.87, 3.42, 41.62], [-11.54, 2.24, 40.37], [-11.19, 3.99, 39.06], [-12.87, 3.4, 37.75], [-11.54, 2.22, 36.48], [-11.2, 3.97, 34.26], [-11.54, 2.22, 32.04], [-12.88, 3.4, 30.78], [-11.19, 4.02, 29.5], [-11.54, 2.24, 28.2], [-12.85, 3.44, 27.02], [-14.19, 4.59, 43.81], [-1.85, 4.0, 41.62], [-14.54, 2.82, 40.37], [-14.2, 4.58, 39.06], [-1.85, 3.99, 37.75], [-14.54, 2.81, 36.48], [-14.2, 4.56, 34.26], [-14.54, 2.81, 32.04], [-1.85, 3.98, 30.79], [-14.23, 4.6, 29.46], [-14.55, 2.87, 28.19], [-1.86, 4.03, 26.82], [-3.17, 5.18, 43.81], [-4.85, 4.59, 41.62], [-3.52, 3.41, 40.37], [-3.17, 5.16, 39.06], [-4.85, 4.57, 37.75], [-3.52, 3.39, 36.48], [-3.18, 5.14, 34.26], [-3.52, 3.39, 32.04], [-4.84, 4.56, 30.76], [-3.14, 5.17, 29.43], [-3.51, 3.39, 28.11], [-4.9, 4.56, 27.02], [-7.16, 8.69, 43.81], [-8.84, 8.11, 41.62], [-7.51, 6.93, 40.37], [-7.16, 8.68, 39.06], [-8.84, 8.09, 37.75], [-7.51, 6.91, 36.48], [-7.17, 8.66, 34.26], [-7.51, 6.91, 32.04], [-8.82, 8.08, 30.81], [-7.19, 8.68, 29.43], [-7.55, 6.92, 28.13], [-8.94, 8.09, 26.8], [-7.2, 0.49, 43.81], [-11.84, 8.69, 41.62], [-10.51, 7.51, 40.37], [-7.2, 0.47, 39.06], [-11.84, 8.68, 37.75], [-10.51, 7.5, 36.48], [-7.21, 0.45, 34.26], [-10.51, 7.5, 32.04], [-11.83, 8.68, 30.79], [-7.15, 0.45, 29.5], [-10.48, 7.48, 28.17], [-11.83, 8.71, 27.13], [-10.2, 1.07, 43.81], [-11.88, 0.49, 41.62], [-13.51, 8.1, 40.37], [-10.21, 1.06, 39.06], [-11.88, 0.47, 37.75], [-13.51, 8.08, 36.48], [-10.21, 1.04, 34.26], [-13.51, 8.08, 32.04], [-11.89, 0.46, 30.79], [-10.24, 1.04, 29.49], [-13.54, 8.11, 28.18], [-11.75, 0.6, 26.58], [-13.2, 1.66, 43.81], [-0.86, 1.07, 41.62], [-16.51, 8.68, 40.37], [-13.21, 1.65, 39.06], [-0.86, 1.05, 37.75], [-16.52, 8.67, 36.48], [-13.21, 1.63, 34.26], [-16.52, 8.67, 32.04], [-0.86, 1.06, 30.78], [-13.2, 1.61, 29.45], [-16.47, 8.71, 28.1], [-0.86, 1.12, 27.06], [-2.18, 2.24, 43.81], [-3.86, 1.66, 41.62], [-2.53, 0.48, 40.37], [-2.19, 2.23, 39.06], [-3.86, 1.64, 37.75], [-2.53, 0.46, 36.48], [-2.19, 2.21, 34.26], [-2.53, 0.46, 32.04], [-3.86, 1.63, 30.78], [-2.21, 2.25, 29.44], [-2.53, 0.47, 28.18], [-3.85, 1.55, 26.77], [-6.17, 5.76, 43.81], [-7.85, 5.18, 41.62], [-6.52, 3.99, 40.37], [-6.18, 5.75, 39.06], [-7.85, 5.16, 37.75], [-6.52, 3.98, 36.48], [-6.18, 5.73, 34.26], [-6.52, 3.98, 32.04], [-7.84, 5.17, 30.8], [-6.18, 5.75, 29.48], [-6.54, 3.99, 28.19], [-7.87, 5.18, 26.92], [-9.17, 6.35, 43.81], [-10.85, 5.76, 41.62], [-9.52, 4.58, 40.37], [-9.18, 6.34, 39.06], [-10.85, 5.74, 37.75], [-9.52, 4.57, 36.48], [-9.18, 6.32, 34.26], [-9.53, 4.56, 32.04], [-10.85, 5.75, 30.8], [-9.16, 6.35, 29.48], [-9.51, 4.6, 28.18], [-10.85, 5.71, 26.92], [-12.18, 6.93, 43.81], [-13.85, 6.35, 41.62], [-12.52, 5.17, 40.37], [-12.18, 6.92, 39.06], [-13.85, 6.33, 37.75], [-12.53, 5.15, 36.48], [-12.18, 6.9, 34.26], [-12.53, 5.15, 32.04], [-13.86, 6.34, 30.78], [-12.16, 6.92, 29.51], [-12.52, 5.19, 28.2], [-13.76, 6.4, 26.99], [-15.18, 7.52, 43.81], [-2.83, 6.93, 41.62], [-15.53, 5.75, 40.37], [-15.18, 7.51, 39.06], [-2.83, 6.92, 37.75], [-15.53, 5.74, 36.48], [-15.19, 7.49, 34.26], [-15.53, 5.74, 32.04], [-2.83, 6.91, 30.79], [-15.21, 7.51, 29.42], [-15.54, 5.78, 28.03], [-2.86, 7.08, 26.82], [-4.16, 8.11, 43.81], [-5.83, 7.52, 41.62], [-4.51, 6.34, 40.37], [-4.16, 8.09, 39.06], [-5.84, 7.5, 37.75], [-4.51, 6.32, 36.48], [-4.17, 8.07, 34.26], [-4.51, 6.32, 32.04], [-5.83, 7.51, 30.77], [-4.14, 8.09, 29.48], [-4.46, 6.34, 28.17], [-5.81, 7.47, 27.04]], "relaxed_positions_A": [[-7.29, 3.74, 6.59], [-6.09, 5.48, 7.63], [-14.21, 1.08, 7.37], [-5.99, 7.81, 7.38], [-8.11, 8.63, 7.43], [-7.39, 2.65, 7.74], [-8.26, 6.3, 7.82], [-3.75, 5.42, 8.17], [-6.21, 3.13, 8.8], [-1.72, 2.62, 8.74], [-2.46, 6.11, 8.89], [-1.85, 0.14, 9.07], [-4.22, 0.94, 9.19], [-9.67, 7.7, 9.3], [-3.92, 3.39, 9.58], [-2.1, 5.21, 10.19], [-5.68, 5.25, 10.22], [-7.49, 3.4, 10.95], [-6.06, 7.77, 11.08], [-0.67, 1.0, 11.11], [-5.44, 0.08, 11.13], [-5.89, 6.2, 11.5], [-5.29, 2.57, 11.56], [-2.82, 3.19, 11.82], [-7.14, 5.59, 12.36], [-4.66, 6.22, 12.61], [-4.1, 2.63, 12.67], [-4.57, 8.69, 13.02], [-9.31, 7.8, 13.03], [-3.9, 1.05, 13.08], [-2.47, 5.37, 13.24], [-4.34, 3.58, 13.94], [-7.84, 3.58, 13.98], [-5.97, 5.37, 14.68], [-0.39, 1.05, 14.84], [-5.81, 7.8, 14.88], [-8.07, 8.69, 14.9], [-7.6, 2.63, 15.25], [-8.17, 6.22, 15.3], [-3.64, 5.59, 15.55], [-6.34, 3.2, 16.11], [-1.8, 2.58, 16.36], [-2.37, 6.17, 16.42], [-1.9, 0.1, 16.77], [-4.17, 0.99, 16.78], [-9.58, 7.74, 16.83], [-4.0, 3.42, 16.99], [-2.13, 5.21, 17.69], [-5.64, 5.21, 17.73], [-7.51, 3.42, 18.43], [-6.07, 7.74, 18.59], [-0.66, 0.99, 18.64], [-5.41, 0.1, 18.65], [-5.88, 6.17, 19.0], [-5.31, 2.58, 19.05], [-2.83, 3.2, 19.3], [-7.15, 5.61, 19.85], [-4.68, 6.24, 20.11], [-4.1, 2.61, 20.16], [-4.56, 8.72, 20.53], [-9.27, 7.78, 20.61], [-3.93, 1.05, 20.63], [-2.49, 5.38, 20.65], [-4.34, 3.61, 21.39], [-7.81, 3.48, 21.28], [-6.04, 5.35, 22.11], [-14.14, 1.01, 22.25], [-5.84, 7.81, 22.43], [-8.06, 8.61, 22.6], [-7.61, 2.6, 22.62], [-8.24, 6.08, 22.89], [-3.69, 5.6, 22.97], [-6.37, 3.27, 23.42], [-1.97, 2.35, 23.2], [-2.39, 5.95, 23.89], [-1.76, 0.13, 24.18], [-3.98, 1.02, 24.65], [-9.47, 7.68, 24.49], [-3.99, 3.23, 23.97], [-2.1, 4.72, 24.9], [-14.3, 3.74, 6.59], [-13.11, 5.48, 7.63], [-7.19, 1.08, 7.37], [-13.0, 7.81, 7.38], [-15.13, 8.63, 7.43], [-14.4, 2.65, 7.74], [-15.27, 6.3, 7.82], [-10.76, 5.42, 8.17], [-13.22, 3.13, 8.8], [-8.73, 2.62, 8.74], [-9.47, 6.11, 8.89], [-8.86, 0.14, 9.07], [-11.23, 0.94, 9.19], [-2.66, 7.7, 9.3], [-10.93, 3.39, 9.58], [-9.12, 5.21, 10.19], [-12.69, 5.25, 10.22], [-14.5, 3.4, 10.95], [-13.08, 7.77, 11.08], [-7.68, 1.0, 11.11], [-12.45, 0.08, 11.13], [-12.9, 6.2, 11.5], [-12.31, 2.57, 11.56], [-9.83, 3.19, 11.82], [-14.15, 5.59, 12.36], [-11.68, 6.22, 12.61], [-11.11, 2.63, 12.67], [-11.58, 8.69, 13.02], [-16.33, 7.8, 13.03], [-10.91, 1.05, 13.08], [-9.48, 5.37, 13.24], [-11.35, 3.58, 13.94], [-14.85, 3.58, 13.98], [-12.98, 5.37, 14.68], [-7.41, 1.05, 14.84], [-12.82, 7.8, 14.88], [-15.08, 8.69, 14.9], [-14.61, 2.63, 15.25], [-15.18, 6.22, 15.3], [-10.65, 5.59, 15.55], [-13.35, 3.2, 16.11], [-8.82, 2.58, 16.36], [-9.38, 6.17, 16.42], [-8.91, 0.1, 16.77], [-11.18, 0.99, 16.78], [-16.59, 7.74, 16.83], [-11.01, 3.42, 16.99], [-9.14, 5.21, 17.69], [-12.65, 5.21, 17.73], [-14.52, 3.42, 18.43], [-13.09, 7.74, 18.59], [-7.67, 0.99, 18.64], [-12.42, 0.1, 18.65], [-12.89, 6.17, 19.0], [-12.32, 2.58, 19.05], [-9.84, 3.2, 19.3], [-14.17, 5.65, 19.85], [-11.67, 6.22, 20.1], [-11.1, 2.61, 20.16], [-11.55, 8.72, 20.53], [-16.33, 7.76, 20.52], [-10.93, 1.05, 20.63], [-9.48, 5.37, 20.73], [-11.31, 3.61, 21.42], [-14.69, 3.48, 21.15], [-13.02, 5.36, 22.06], [-7.27, 1.0, 22.33], [-12.81, 7.8, 22.4], [-15.06, 8.57, 22.5], [-14.55, 2.6, 22.5], [-15.22, 6.14, 22.78], [-10.75, 5.64, 23.12], [-13.4, 3.33, 23.39], [-9.0, 2.41, 23.47], [-9.45, 6.11, 24.0], [-8.83, 0.04, 24.23], [-11.39, 0.76, 24.56], [-2.61, 7.36, 24.68], [-11.13, 3.15, 24.05], [-9.4, 5.08, 25.29], [-5.18, 2.86, 43.83], [-6.86, 2.28, 41.63], [-5.53, 1.09, 40.39], [-5.19, 2.85, 39.08], [-6.86, 2.26, 37.77], [-5.53, 1.08, 36.5], [-5.19, 2.83, 34.28], [-5.53, 1.08, 32.06], [-6.86, 2.25, 30.8], [-5.19, 2.83, 29.45], [-5.55, 1.08, 28.12], [-6.92, 2.26, 26.97], [-8.18, 3.45, 43.83], [-9.86, 2.86, 41.63], [-8.53, 1.68, 40.39], [-8.19, 3.44, 39.08], [-9.86, 2.84, 37.77], [-8.53, 1.66, 36.5], [-8.19, 3.41, 34.28], [-8.53, 1.66, 32.06], [-9.87, 2.85, 30.81], [-8.18, 3.45, 29.52], [-8.53, 1.7, 28.25], [-9.86, 2.84, 27.05], [-11.19, 4.03, 43.83], [-12.86, 3.45, 41.63], [-11.53, 2.27, 40.39], [-11.19, 4.02, 39.08], [-12.86, 3.43, 37.77], [-11.54, 2.25, 36.5], [-11.19, 4.0, 34.28], [-11.54, 2.25, 32.06], [-12.88, 3.43, 30.79], [-11.21, 4.04, 29.49], [-11.55, 2.26, 28.18], [-12.88, 3.46, 26.97], [-14.19, 4.62, 43.83], [-1.84, 4.03, 41.63], [-14.54, 2.85, 40.39], [-14.19, 4.61, 39.08], [-1.84, 4.02, 37.77], [-14.54, 2.84, 36.5], [-14.2, 4.59, 34.28], [-14.54, 2.84, 32.06], [-1.86, 4.02, 30.79], [-14.22, 4.61, 29.47], [-14.55, 2.88, 28.18], [-1.88, 4.02, 26.85], [-3.17, 5.21, 43.83], [-4.84, 4.62, 41.63], [-3.51, 3.44, 40.39], [-3.17, 5.19, 39.08], [-4.85, 4.6, 37.77], [-3.52, 3.42, 36.5], [-3.17, 5.17, 34.28], [-3.52, 3.42, 32.06], [-4.85, 4.6, 30.78], [-3.18, 5.2, 29.43], [-3.52, 3.42, 28.13], [-4.92, 4.61, 27.0], [-7.16, 8.72, 43.83], [-8.83, 8.14, 41.63], [-7.5, 6.96, 40.39], [-7.16, 8.71, 39.08], [-8.83, 8.12, 37.77], [-7.51, 6.94, 36.5], [-7.16, 8.69, 34.28], [-7.51, 6.94, 32.06], [-8.84, 8.12, 30.81], [-7.19, 8.71, 29.45], [-7.55, 6.95, 28.16], [-8.92, 8.12, 26.86], [-7.2, 0.52, 43.83], [-11.84, 8.72, 41.63], [-10.51, 7.54, 40.39], [-7.2, 0.5, 39.08], [-11.84, 8.71, 37.77], [-10.51, 7.53, 36.5], [-7.2, 0.48, 34.28], [-10.51, 7.53, 32.06], [-11.84, 8.71, 30.81], [-7.21, 0.5, 29.49], [-10.49, 7.52, 28.2], [-11.85, 8.73, 27.09], [-10.2, 1.1, 43.83], [-11.88, 0.52, 41.63], [-13.51, 8.13, 40.39], [-10.2, 1.09, 39.08], [-11.88, 0.5, 37.77], [-13.51, 8.11, 36.5], [-10.21, 1.07, 34.28], [-13.51, 8.11, 32.06], [-11.9, 0.48, 30.8], [-10.23, 1.08, 29.5], [-13.55, 8.13, 28.18], [-11.75, 0.6, 26.63], [-13.2, 1.69, 43.83], [-0.85, 1.1, 41.63], [-16.51, 8.72, 40.39], [-13.21, 1.68, 39.08], [-0.86, 1.08, 37.77], [-16.51, 8.7, 36.5], [-13.21, 1.66, 34.28], [-16.51, 8.7, 32.06], [-0.87, 1.09, 30.8], [-13.21, 1.66, 29.47], [-16.49, 8.71, 28.11], [-0.87, 1.13, 27.05], [-2.18, 2.28, 43.83], [-3.86, 1.69, 41.63], [-2.53, 0.51, 40.39], [-2.18, 2.26, 39.08], [-3.86, 1.67, 37.77], [-2.53, 0.49, 36.5], [-2.19, 2.24, 34.28], [-2.53, 0.49, 32.06], [-3.87, 1.66, 30.8], [-2.21, 2.26, 29.47], [-2.56, 0.5, 28.19], [-3.87, 1.59, 26.82], [-6.17, 5.79, 43.83], [-7.85, 5.21, 41.63], [-6.52, 4.03, 40.39], [-6.17, 5.78, 39.08], [-7.85, 5.19, 37.77], [-6.52, 4.01, 36.5], [-6.18, 5.76, 34.28], [-6.52, 4.01, 32.06], [-7.85, 5.2, 30.81], [-6.18, 5.78, 29.51], [-6.54, 4.02, 28.18], [-7.86, 5.22, 26.92], [-9.17, 6.38, 43.83], [-10.85, 5.79, 41.63], [-9.52, 4.61, 40.39], [-9.18, 6.37, 39.08], [-10.85, 5.78, 37.77], [-9.52, 4.6, 36.5], [-9.18, 6.35, 34.28], [-9.52, 4.6, 32.06], [-10.85, 5.78, 30.81], [-9.18, 6.36, 29.47], [-9.52, 4.63, 28.17], [-10.88, 5.8, 26.94], [-12.17, 6.97, 43.83], [-13.85, 6.38, 41.63], [-12.52, 5.2, 40.39], [-12.18, 6.95, 39.08], [-13.85, 6.36, 37.77], [-12.52, 5.18, 36.5], [-12.18, 6.93, 34.28], [-12.52, 5.18, 32.06], [-13.87, 6.36, 30.79], [-12.18, 6.95, 29.52], [-12.52, 5.2, 28.2], [-13.78, 6.39, 26.98], [-15.18, 7.55, 43.83], [-2.83, 6.97, 41.63], [-15.52, 5.78, 40.39], [-15.18, 7.54, 39.08], [-2.83, 6.95, 37.77], [-15.53, 5.77, 36.5], [-15.18, 7.52, 34.28], [-15.53, 5.77, 32.06], [-2.84, 6.94, 30.79], [-15.21, 7.53, 29.44], [-15.55, 5.81, 28.05], [-2.88, 7.08, 26.81], [-4.15, 8.14, 43.83], [-5.83, 7.55, 41.63], [-4.5, 6.37, 40.39], [-4.16, 8.13, 39.08], [-5.83, 7.53, 37.77], [-4.5, 6.36, 36.5], [-4.16, 8.1, 34.28], [-4.51, 6.35, 32.06], [-5.85, 7.54, 30.8], [-4.18, 8.11, 29.51], [-4.5, 6.37, 28.18], [-5.84, 7.5, 27.01]], "largest_force_eV_per_A": 0.062}, "run_times": ["structure search with the learned potential PET-MAD and D3 (340 atoms): 1,066 s on 16 vCPUs (AMD EPYC).", "r²SCAN+rVV10 potentials and edges of a bulk crystal in our DFT code (32 atoms): 19 s on 16 vCPUs (Intel Xeon).", "HSE06 band edges of a bulk crystal in our DFT code (32 atoms): 12 s on 60 vCPUs (AMD EPYC).", "r²SCAN+rVV10 relaxation of a slab in our DFT code, 5 runs (160 to 340 atoms): 105 to 2,269 s each on 16 vCPUs (AMD EPYC, Intel Xeon).", "r²SCAN+rVV10 single point of a slab in our DFT code, 2 runs (340 atoms): 418 to 968 s each on 60 vCPUs (AMD EPYC, Intel Xeon).", "r²SCAN+rVV10 single point of a slab in our DFT code, 3 runs (160 to 180 atoms): 59 to 152 s each on 16 vCPUs (AMD EPYC)."]}